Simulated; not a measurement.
{"title": "Electromigration barriers: the Al interstitial in AuAl2", "crystal": {"formula": "AuAl2", "structure": "fluorite", "space group": "Fm-3m (225)", "r²SCAN conventional cell's edges in Å, and its angles": [6.012, 6.012, 6.012, 90.0, 90.0, 90.0]}, "method": "Plane-wave PAW DFT in our DFT code, in a periodic cell of 96 sites, at the perfect crystal's lattice at 0 K, with no spin–orbit coupling or zero-point energy. The learned potential PET-MAD proposed the starting structures, and gives none of the values. Structures and vibrations are r²SCAN's, without spin, with 0.25 eV of Gaussian smearing and k-points about 0.26 Å⁻¹ apart. Energies are single points on an interpolated mesh that is three times as fine, extrapolated from 0.15 eV of smearing to none, each with a search for lower electronic and magnetic states at 0.37 Å⁻¹. PBEsol and RPBE take those structures, scaled to their own volumes of the crystal. The smooth cutoff's middle is 420 eV in r²SCAN and 360 eV in the others. Each energy is corrected to zero pressure, by r²SCAN's stress and bulk modulus.", "lab_check": "This method missed its lab check. The main method differed from the measured values of 12 energies of vacancies' formation and migration by 12% on average; 5 elements' activation energies of self-diffusion by 3% on average; 5 elements' diffusion coefficients at high temperatures by a factor of 6.9 on average (all too low); 7 tracers' activation energies in compounds by 27% on average (5 too high); and 4 tracers' diffusion coefficients in compounds by a factor of 110 on average (all too low). Those are in Al, Co, Cu, Mo, MoSi2, Ni2Si, Ni3Al, NiAl, TiAl and W, and we found no firm value for Ru, Rh or Ir. Only the compounds' tracers were outside our limits. Compounds were taken as exactly stoichiometric, though a slight excess of one element can move their energies by more than these misses.", "our_tests": "In r²SCAN, in five or six crystals of high symmetry, cells of over twice the size moved 24 single defects' formation energies by 2% on average (0.13 eV at most), and 10 vacancies' barriers by 2% (0.08 eV). One of those cells' 9 searches for an interstitial missed its lowest form, by 0.2 eV. Denser k-points moved such energies by under 1% on average, and prefactors by up to threefold. A second search, on another potential, repeated 20 of 20 defects' barriers, and VASP's single points differed on 13 by under 1% on average (0.04 eV at most). A search can still miss a lower form or route. ", "about": "As this defect travels it carries 1 Al atom with it. A migration barrier is the highest saddle of the lowest route found on which the defect advances without end, over the lowest form that has the same atoms, which needn't lie on that route. How much it carries depends on its number too, so the activation energy adds its formation energy, with atoms taken from or given to the bulk. That is an effective energy at 300 °C, with the chemical potentials that the bulk's single defects set at the exact composition. Rates are from classical harmonic transition-state theory, with the forms in equilibrium with each other, and are poor for barriers under about 0.15 eV. All methods use r²SCAN's vibrations of all the free atoms, in which any mode under 1.0 THz counts as that, but for a saddle's unstable one. Diffusion is that of a walk on the listed hops. A hop with no prefactor of its own takes that of r²SCAN's limiting one, and a form with no vibrations of its own takes the entropy of r²SCAN's lowest. The walk's count of parallel paths can be threefold off. The temperatures stand for a working chip, an accelerated test and the hottest step in making its wiring, at zero pressure. The current's force isn't calculated here. Lengths are in Å, volumes in Å³, charges in e and moments in μB. Bader charges are rough, and are left out where the program found their basins unstable.", "search": {"about": "The potential tried the extra atom's hops, alone and in exchange with a neighbour. The defect could have at most two further misplaced atoms or empty sites, within about 5 Å. It sought no saddle over 7 eV. r²SCAN screened the likely hops by single points, and refined the lowest routes by climbing-image elastic bands.", "on the potential": {"forms": 2, "elastic bands": 6}, "in r²SCAN": {"single points": 2, "relaxations": 1, "elastic bands": 1}}, "effective formation energy of its lowest form, eV": {"r²SCAN": 1.49, "PBEsol": 1.31, "RPBE": 1.41, "spread": "0.18 eV, or 13% of their mean size"}, "supercell": [[0.0, 12.0242, 0.0], [0.0, 0.0, 12.0242], [12.0242, 0.0, 0.0]], "perfect crystal, in r²SCAN": {"Al": {"mean Bader charge": 1.91, "mean Bader volume": 7.7}, "Au": {"mean Bader charge": -3.81, "mean Bader volume": 39.0}}, "forms, with energies over each method's lowest": [{"form": 1, "energy, eV": {"r²SCAN": 0.0, "PBEsol": 0.0, "RPBE": 0.0}, "in r²SCAN": {"parts": [{"part": "Al interstitial", "neighbours": {"Al": "8 at 2.74", "Au": "6 at 2.98"}, "Bader charge": 1.0, "Bader volume": 10.7}], "structure": {"elements, in order": "Al65Au32", "positions": [[7.5228, 1.5018, 1.5017], [10.5136, 4.5103, 4.5109], [10.5138, 4.5107, 1.5012], [1.5006, 7.5235, 4.5115], [10.5134, 1.5015, 4.5106], [1.5011, 4.5105, 7.5232], [1.4228, 1.4222, 1.4221], [4.5883, 4.5902, 4.5889], [4.5873, 4.5891, 1.4234], [7.5206, 7.5204, 4.5022], [7.5205, 7.52, 1.5097], [10.5156, 10.5163, 4.5026], [10.5156, 10.5161, 1.5097], [1.4224, 1.4217, 4.5901], [4.5896, 1.4218, 4.5903], [7.5205, 4.5027, 7.5202], [7.5226, 4.5106, 4.511], [10.5091, 7.5273, 7.5272], [10.5156, 7.5201, 4.5024], [1.5095, 10.5162, 7.5204], [7.5206, 1.5094, 7.5204], [10.5159, 4.5027, 10.5161], [10.5158, 4.5025, 7.5204], [1.5102, 7.5202, 10.5159], [10.5159, 1.5097, 10.5163], [1.4244, 4.5896, 1.4234], [1.5008, 7.5235, 1.501], [4.5107, 10.5128, 4.5106], [4.511, 10.513, 1.5015], [7.5227, 1.5014, 4.5109], [1.4237, 4.59, 4.5889], [4.5023, 7.5203, 7.5203], [4.5114, 7.5238, 4.511], [7.5273, 10.5087, 7.5277], [7.5205, 10.5162, 4.5025], [10.5157, 1.5095, 7.5204], [1.5013, 1.5016, 7.5233], [4.5114, 4.5106, 10.5132], [4.5112, 4.5107, 7.5229], [7.5268, 7.5271, 10.5092], [7.5272, 7.5277, 7.5272], [10.509, 10.5086, 10.5089], [10.5089, 10.5089, 7.5276], [1.5009, 1.5009, 10.513], [4.511, 1.5014, 10.5131], [7.5226, 4.5107, 1.5015], [7.5205, 4.5025, 10.5162], [10.5158, 7.5201, 1.5097], [10.5093, 7.5275, 10.509], [1.5012, 10.5128, 1.5016], [1.5012, 10.5128, 4.5109], [4.5108, 1.5015, 7.5233], [1.51, 7.52, 7.5203], [4.5025, 10.5163, 10.5161], [4.5024, 10.516, 7.5206], [7.5207, 1.5099, 10.5162], [1.5009, 4.5108, 10.5131], [4.5115, 7.5236, 1.5009], [4.5021, 7.52, 10.5161], [7.5205, 10.5164, 1.5094], [7.5274, 10.5089, 10.509], [10.5135, 1.5014, 1.5015], [1.5097, 10.5161, 10.5159], [4.5891, 1.4225, 1.4224], [3.0059, 3.0044, 3.0071], [6.0412, -0.0286, -0.0289], [9.0182, 3.0063, 0.0062], [9.018, 0.0063, 3.006], [-0.0291, -0.0293, -0.0289], [3.0053, 3.0058, 0.0287], [6.0403, 6.0403, -0.028], [9.018, 9.0179, 0.0036], [3.0061, 0.0296, 3.0064], [5.9813, 3.0061, 3.0064], [9.0181, 6.0056, 3.006], [6.041, -0.0293, 6.0414], [9.0181, 3.0059, 6.0063], [9.0182, 0.0037, 9.0184], [-0.0284, 6.0407, -0.0286], [3.0062, 9.0183, 0.0055], [0.0312, 3.0059, 3.0061], [3.0064, 5.9847, 3.0065], [6.007, 9.0182, 3.0058], [-0.0292, -0.029, 6.0415], [3.0059, 3.0061, 5.9818], [6.0409, 6.0411, 6.0406], [9.0182, 9.0182, 6.0084], [3.0061, 0.0059, 9.0182], [6.007, 3.0062, 9.018], [9.0181, 6.0088, 9.0182], [0.005, 9.0181, 3.0062], [-0.0288, 6.0405, 6.0408], [3.0061, 9.0183, 6.0067], [0.0053, 3.0061, 9.0183], [3.0063, 6.0058, 9.0181], [6.0082, 9.018, 9.0184], [0.0039, 9.0179, 9.018]]}}}], "hops, with energies likewise": [{"hop": 1, "from form": 1, "to form": 1, "moves": ["Al goes 2.56 Å along about ⟨111⟩, from off the sites to Al's site", "Al goes 2.56 Å along about ⟨11-1⟩, from Al's site to off the sites"], "saddle, eV": {"r²SCAN": 1.24, "PBEsol": 1.07, "RPBE": 0.92}, "r²SCAN Vineyard prefactor from form 1, THz": 3.9}], "directions": {"in any direction": {"the hops in one period of r²SCAN's route, each in some orientation and sense": [1], "limiting hop": {"r²SCAN": 1, "PBEsol": 1, "RPBE": 1}, "migration barrier, eV": {"r²SCAN": 1.24, "PBEsol": 1.07, "RPBE": 0.92, "spread": "0.32 eV, or 30% of their mean size"}, "activation energy, with its formation, eV": {"r²SCAN": 2.74, "PBEsol": 2.38, "RPBE": 2.34, "spread": "0.40 eV, or 16% of their mean size"}, "r²SCAN migration volume": 5.8, "rates": {"r²SCAN unstable mode, i THz": 3.3, "r²SCAN Vineyard prefactor from form 1, in the fixed cell, THz": 3.9, "prefactor with thermal expansion, as used, THz": 20.0, "log10 of the passages over one such saddle each way, per second, over the number of defects in the lowest form": {"100 °C": {"r²SCAN": -3.5, "PBEsol": -1.1, "RPBE": 0.8, "spread": 4.3}, "300 °C": {"r²SCAN": 2.4, "PBEsol": 3.9, "RPBE": 5.2, "spread": 2.8}, "400 °C": {"r²SCAN": 4.0, "PBEsol": 5.3, "RPBE": 6.4, "spread": 2.4}}}, "log10 of the defect's own diffusion coefficient at 300 °C, in cm²/s": {"r²SCAN": -12.1, "PBEsol": -10.5, "RPBE": -9.3}, "limiting saddle, in r²SCAN": {"moving atoms": [{"element": "Al", "off the straight line": 0.0, "neighbours": {"Au": "1 at 2.56, 2 at 2.62", "Al": "2 at 2.61, 1 at 2.73, 1 at 2.80, 1 at 3.06, 2 at 3.10"}, "Bader charge": 1.46, "Bader volume": 9.6}, {"element": "Al", "off the straight line": 0.0, "neighbours": {"Au": "1 at 2.56, 2 at 2.62", "Al": "2 at 2.61, 1 at 2.73, 1 at 2.80, 1 at 3.06, 2 at 3.10"}, "Bader charge": 1.46, "Bader volume": 9.6}], "structure": {"elements, in order": "Al65Au32", "positions": [[7.5225, 1.4956, 1.4996], [10.5213, 4.509, 4.5298], [10.5213, 4.509, 1.4981], [1.4911, 7.5269, 4.5262], [10.5162, 1.491, 4.5147], [1.5099, 4.5046, 7.5221], [1.4923, 1.4921, 1.5071], [5.4979, 5.4981, 3.5791], [4.5089, 4.5091, 1.2391], [7.5632, 7.563, 4.5032], [7.526, 7.5259, 1.5071], [10.5212, 10.5212, 4.5055], [10.5211, 10.5212, 1.5173], [1.4553, 1.455, 4.5032], [4.5724, 1.36, 4.59], [7.5082, 4.5135, 7.522], [7.6581, 4.4458, 4.59], [10.5092, 7.5348, 7.5473], [10.5262, 7.5271, 4.5147], [1.4834, 10.5331, 7.5472], [7.5243, 1.4939, 7.5388], [10.5211, 4.5091, 10.5219], [10.5211, 4.5091, 7.5394], [1.5062, 7.5119, 10.5216], [10.5263, 1.5022, 10.5316], [1.4642, 4.4993, 1.4757], [1.4955, 7.5225, 1.4995], [4.5091, 10.5211, 4.5298], [4.5091, 10.5211, 1.4981], [7.5269, 1.4913, 4.5262], [1.36, 4.5725, 4.5903], [4.5135, 7.5081, 7.522], [4.4456, 7.6581, 4.5901], [7.5347, 10.5093, 7.5472], [7.5271, 10.5262, 4.5147], [10.5331, 1.4834, 7.5471], [1.488, 1.488, 7.5308], [4.5091, 4.509, 10.437], [4.5092, 4.5091, 7.4344], [7.5365, 7.5366, 10.5124], [7.5302, 7.5302, 7.5307], [10.5212, 10.5212, 10.5448], [10.5212, 10.5212, 7.5384], [1.4815, 1.4815, 10.5124], [4.5205, 1.4968, 10.5021], [7.554, 4.5189, 1.4759], [7.5213, 4.4977, 10.5022], [10.5284, 7.5188, 1.5063], [10.516, 7.5159, 10.5315], [1.4993, 10.5139, 1.5063], [1.491, 10.5161, 4.5147], [4.5046, 1.5099, 7.522], [1.4939, 7.5243, 7.539], [4.5091, 10.5211, 10.5219], [4.509, 10.5212, 7.5393], [7.5121, 1.5061, 10.5216], [1.4968, 4.5204, 10.5021], [4.5189, 7.5539, 1.4759], [4.4978, 7.5213, 10.5021], [7.5188, 10.5284, 1.5063], [7.516, 10.516, 10.5315], [10.514, 1.4993, 1.5064], [1.5022, 10.5263, 10.5316], [4.4992, 1.4641, 1.4757], [3.5202, 3.5205, 3.5796], [6.0163, -0.0014, -0.0038], [9.0196, 3.0018, -0.0037], [9.014, 0.0042, 3.0112], [-0.0034, -0.0034, 0.0125], [2.9795, 2.9794, -0.0476], [6.0387, 6.0386, -0.0475], [9.0216, 9.0215, 0.0125], [3.0071, -0.0199, 3.0115], [6.0185, 2.9995, 3.0026], [9.038, 6.0111, 3.0115], [6.0478, -0.0331, 6.0581], [9.0513, 2.9703, 6.058], [9.0231, -0.0049, 9.0423], [-0.0014, 6.0163, -0.0038], [3.0018, 9.0195, -0.0038], [-0.0196, 3.0069, 3.0115], [2.9993, 6.0188, 3.0026], [6.0112, 9.0378, 3.0115], [-0.0143, -0.0143, 6.026], [2.9708, 2.9708, 6.0152], [6.0475, 6.0474, 6.0151], [9.0325, 9.0325, 6.0261], [3.0052, 0.0028, 9.0236], [6.0118, 3.0064, 9.0019], [9.0153, 6.0129, 9.0236], [0.004, 9.014, 3.0112], [-0.0332, 6.0479, 6.0582], [2.9702, 9.0512, 6.0581], [0.0027, 3.0052, 9.0235], [3.0065, 6.0116, 9.002], [6.0129, 9.0153, 9.0235], [-0.0049, 9.023, 9.0424]]}}}}, "for reference, copper's vacancy, calculated alike": {"migration barrier, eV": {"r²SCAN": 0.81, "PBEsol": 0.82, "RPBE": 0.69}, "activation energy, with its formation, eV": {"r²SCAN": 1.96, "PBEsol": 2.07, "RPBE": 1.68}}, "run_times": ["r²SCAN relaxation of the crystal, and its stresses in each functional, in our DFT code (3 atoms): 24 s on 16 vCPUs (AMD EPYC).", "r²SCAN relaxation in our DFT code, 2 runs (96 to 97 atoms): 7 s each on one H200.", "r²SCAN single point, with a search for lower electronic states, in our DFT code, 3 runs (96 to 97 atoms): 13 s each on one H200.", "PBEsol single point, with a search for lower electronic states, in our DFT code, 3 runs (96 to 97 atoms): 10 to 12 s each on one H200.", "RPBE single point, with a search for lower electronic states, in our DFT code, 3 runs (96 to 97 atoms): 10 s each on one H200.", "r²SCAN vibrations in our DFT code, 4 runs (96 to 97 atoms): 12 to 121 s each on one H200.", "search for forms and paths on a learned potential (97 atoms): 163 s on 16 vCPUs (AMD EPYC).", "r²SCAN single points on proposed structures in our DFT code (97 atoms): 7 s on one H200.", "r²SCAN climbing-image elastic band in our DFT code (97 atoms): 15 s on one H200."]}